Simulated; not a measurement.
{"property": "nucleation of a metal on a surface: a small cluster, flat against heaped", "metal": "In", "atoms": 3, "substrate": "bare monoclinic HfO₂(-111)", "series": ["In clusters on bare monoclinic HfO₂(-111), by the number of atoms", "Clusters of 3 atoms on bare monoclinic HfO₂(-111), by the metal", "Clusters of 3 In atoms, by the substrate"], "slab": "The slab was cut from the bulk crystal, with 3 trilayers, of which the lowest is held. Its back is bare and relaxed. Its cell has 108 atoms.", "method": "Plane-wave PAW DFT, with a dipole correction, a 2×2 k-mesh and 0.03 eV of Gaussian smearing, from which the energies are extrapolated to none. r²SCAN+rVV10 (cutoff 570 eV) chose the structures. PBEsol (510 eV) and rev-vdW-DF2 (510 eV) relaxed those again wherever they give a value, with no wider search. All are on r²SCAN+rVV10's lattice. In the DFT code each final energy had a search for lower electronic states with collinear spins, which doesn't try every magnetic order. There is no spin–orbit, zero-point or thermal term, and no vibrations were calculated. The free atom is in each method's lowest state, which needn't be the real atom's.", "search": "The learned potentials PET-MAD-S v1.6.0 and PET-OMat-S v1.0.0 (with D3) and a third one relaxed 370 random, grown and altered starts, and any that split or came within 4.3 Å of its periodic image was dropped. r²SCAN+rVV10 at 450 eV on a 1×1 k-mesh shifted off Γ began to relax 18 of their low structures, and went on with 8, of which 2 had the full settings. A potential also chose some of the relaxations' steps, but every structure here ends on DFT's own forces (at most 0.06 eV/Å, or 0.08 in the other relaxed methods).", "definitions": "A cluster is heaped if an atom sits on top of others, or stands over 1.2 Å above one and clearly further from the slab, so an upright one counts. Any other is called flat, and can be tilted, puckered or even three-dimensional. Either may be a saddle. One under which a bond of the slab has parted counts apart, as reacted. Reactions, alloying and defects weren't searched for. But for their difference, the energies are of the lower of flat and heaped, and a positive binding is a gain.", "known_errors": "This method missed our own marks against measurements. In r²SCAN+rVV10, dimers' binding on metals had a median error of 47% (0.09 eV; always guessing the measured median gives 34%), too strong in 6 of 14, with the right sign in 10 of 11 changes over 0.1 eV. Lone atoms' binding, nearly all on metals, had a median error of 26% (0.53 eV; always guessing the measured median gives 15%), too strong in 21 of 26, with the right sign in 48 of 62 changes over 0.1 eV. Whether the flat cluster of six is the lower gave the observed wetting in 50 of 59 pairs, and wrongly said 'wets' in 9 and 'does not wet' in 0, while guessing that metals alone are wetted gets 50. No nitride, silica or passivated face was among these. A search of twice the effort from another seed, on 25 random pairs of this sort, ended over 0.1 eV lower for 8 of 129 structures and as much higher for 1 (by at most 1.2 eV, or 11% of that one's binding against free atoms). It found 6 forms that the first hadn't, and missed 3. With a denser mesh (and a metal one layer thicker) or a wider sheet, the binding per atom of 12 clusters of four against free atoms moved by at most 0.09 eV (2%). Heaped less flat moved by at most 0.11 eV (10% of its mean size), but for one case whose new search missed the lowest heap, by 2.0 eV.", "energies_eV": {"heaped less flat, for the whole cluster (positive if flat is lower)": {"r²SCAN+rVV10": 0.69, "PBEsol": 0.55, "rev-vdW-DF2": 0.52}, "binding per atom, against lone adatoms": {"r²SCAN+rVV10": 0.41, "PBEsol": 0.46, "rev-vdW-DF2": 0.4}, "binding of the last atom, against a lone adatom": {"r²SCAN+rVV10": 0.78, "PBEsol": 0.74, "rev-vdW-DF2": 0.65}, "binding per atom, against free atoms": {"r²SCAN+rVV10": 1.95, "PBEsol": 1.87, "rev-vdW-DF2": 1.71}}, "agreement_on_the_sign": {"heaped less flat, for the whole cluster (positive if flat is lower)": "all 3 methods agree", "binding per atom, against lone adatoms": "all 3 methods agree"}, "changes_of_form": ["Of the heaped structures that r²SCAN+rVV10 followed, 4 became flat. So the one that is given may be barely stable, or a saddle."], "structures_in_r²SCAN+rVV10": {"surface_cell_ang": [[11.87, 0.0], [-4.94, 11.03]], "flat": {"shape": "planar", "raised_atoms": 0, "distances_between_neighbours_ang": [2.9, 3.13], "each_atom's_nearest_in_the_slab_ang": ["O 2.26", "O 2.62", "O 2.36"], "heights_over_the_clean_slab's_highest_atom_but_H_ang": [1.62, 1.69, 1.3], "largest_move_of_a_slab_atom_but_H_ang": 0.29, "bader_charge_e": 0.53, "atoms'_Hirshfeld_moments_muB": [0.0, 0.5, 0.1], "moment_of_the_cell_muB": 1.0, "highest_filled_and_lowest_empty_level_on_the_mesh_from_the_vacuum_eV": [-4.09, -3.25], "binding_within_the_cluster_lifted_off_and_frozen_eV": 2.84, "binding_of_that_frozen_cluster_to_the_slab_eV": 3.0, "distance_to_its_periodic_image_ang": 7.5, "atoms_from_its_middle_ang": ["In 2.27 -1.68 0.08", "In 0.30 0.74 0.15", "In -2.57 0.94 -0.24"], "nearest_slab_atoms_ang": ["O 3.52 -0.71 -1.52", "O -2.18 2.89 -1.52", "O 0.82 2.20 -1.96", "O 0.90 -1.75 -2.16", "O -2.27 0.58 -2.96", "Hf -4.27 -0.02 -2.63", "Hf 1.98 0.30 -2.43", "O -4.87 2.11 -2.12", "O 3.41 -3.15 -2.71"]}, "heaped": {"shape": "planar", "raised_atoms": 1, "distances_between_neighbours_ang": [2.92, 3.0, 3.16], "each_atom's_nearest_in_the_slab_ang": ["O 2.59", "O 2.14", "O 4.69"], "heights_over_the_clean_slab's_highest_atom_but_H_ang": [1.5, 1.74, 4.1], "largest_move_of_a_slab_atom_but_H_ang": 0.26, "bader_charge_e": 0.32, "atoms'_Hirshfeld_moments_muB": [0.3, 0.1, 0.3], "moment_of_the_cell_muB": 1.0, "highest_filled_and_lowest_empty_level_on_the_mesh_from_the_vacuum_eV": [-4.17, -3.51], "binding_within_the_cluster_lifted_off_and_frozen_eV": 3.11, "binding_of_that_frozen_cluster_to_the_slab_eV": 2.04, "distance_to_its_periodic_image_ang": 8.9, "atoms_from_its_middle_ang": ["In -1.49 0.40 -0.95", "In 1.50 -0.60 -0.71", "In -0.01 0.20 1.65"], "nearest_slab_atoms_ang": ["O 2.28 0.42 -2.43", "O -0.36 -0.68 -3.02", "Hf -2.40 -0.17 -3.78", "O 2.12 -2.08 -3.56", "Hf 0.66 1.35 -3.35"]}}, "lone_adatom": {"binding_against_the_free_atom_eV": {"r²SCAN+rVV10": 1.54, "PBEsol": 1.42, "rev-vdW-DF2": 1.32}, "in_r²SCAN+rVV10": {"each_atom's_nearest_in_the_slab_ang": ["O 2.35, O 2.56"], "heights_over_the_clean_slab's_highest_atom_but_H_ang": [1.18], "largest_move_of_a_slab_atom_but_H_ang": 0.23, "bader_charge_e": 0.27, "atoms'_Hirshfeld_moments_muB": [0.4], "moment_of_the_cell_muB": 1.0, "highest_filled_and_lowest_empty_level_on_the_mesh_from_the_vacuum_eV": [-3.92, -2.81]}}, "free_atom's_unpaired_electrons": {"r²SCAN+rVV10": 1.0, "PBEsol": 1.0, "rev-vdW-DF2": 1.0, "HSE06+D3(BJ)": 1.0}, "clean_slab_in_r²SCAN+rVV10": {"band_edges_from_the_vacuum_on_a_2x2_mesh_through_Gamma_eV": [-6.84, -2.35]}, "other_runs": "Those of the lone adatom, the clean slab and the other references are in this pair's record of two atoms, and each smaller cluster's in its own.", "run_times": ["relaxations with a learned potential, and not DFT, 4 runs (111 atoms): 1 to 22 s each on one shared H100.", "search for a cluster's structures on the learned potential PET-MAD-S v1.6.0 (111 atoms): 562 s on 8 vCPUs (Intel Xeon).", "search for a cluster's structures on the learned potential PET-OMat-S v1.0.0 (111 atoms): 472 s on 8 vCPUs (Intel Xeon).", "r²SCAN+rVV10 points of a first look at a cluster, in the DFT code, 9 runs (111 atoms): 225 to 853 s each on 8 vCPUs (AMD EPYC, AMD EPYC 9755, Intel Xeon).", "r²SCAN+rVV10 points of a first look at a cluster (first steps chosen on PET-MAD-S v1.6.0, corrected to them), in the DFT code, 6 runs (111 atoms): 314 to 2,454 s each on 8 vCPUs (AMD EPYC, AMD EPYC 9755, Intel Xeon).", "r²SCAN+rVV10 points of a first look at a cluster (first steps chosen on PET-OMat-S v1.0.0, corrected to them), in the DFT code, 3 runs (111 atoms): 347 to 475 s each on 8 vCPUs (AMD EPYC, Intel Xeon).", "r²SCAN+rVV10 points that relax a cluster, in the DFT code, 4 runs (111 atoms): 181 to 283 s each on 8 vCPUs (AMD EPYC 9755, Intel Xeon).", "r²SCAN+rVV10 points that relax a cluster (first steps chosen on PET-OMat-S v1.0.0, corrected to them), in the DFT code (111 atoms): 568 s on 8 vCPUs (Intel Xeon).", "r²SCAN+rVV10 points that relax a cluster (first steps chosen on PET-MAD-S v1.6.0, corrected to them), in the DFT code, 3 runs (111 atoms): 1,754 to 2,394 s each on 8 vCPUs (AMD EPYC, AMD EPYC 9755).", "r²SCAN+rVV10 points that relax a cluster, with the search for lower states, in the DFT code, 2 runs (111 atoms): 1,203 to 2,416 s each on 16 vCPUs (Intel Xeon).", "PBEsol points that relax a cluster, with the search for lower states, in the DFT code, 2 runs (111 atoms): 288 to 1,124 s each on 16 vCPUs (AMD EPYC, Intel Xeon).", "rev-vdW-DF2 points that relax a cluster, with the search for lower states, in the DFT code, 2 runs (111 atoms): 344 to 672 s each on 16 vCPUs (AMD EPYC).", "r²SCAN+rVV10 single points of a cluster lifted off its slab, with the search for lower states, in the DFT code, 2 runs (3 atoms): 207 to 602 s each on 8 vCPUs (AMD EPYC 9755, Intel Xeon)."]}